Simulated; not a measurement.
{"film": "amorphous In–Ga–Zn oxide (In:Ga:Zn = 2:1:1)", "defect": "one F in place of an O", "series": "F atoms in place of O in amorphous In–Ga–Zn oxide (In:Ga:Zn = 2:1:1), from site to site", "method": "Plane-wave PAW DFT in our DFT code, at the one k-point (¼, ¼, ¼) and at the film's own fixed lattice. r²SCAN found the structures, with the middle of a smooth cutoff at 330 eV in the searches and then at 540 eV. HSE06, DD-PBE0 and HISS are single points at those structures, at 510 eV. DD-PBE0 has 1/ε∞ = 0.267 of exact exchange, by the film's calculated ε∞, and HISS is a double range-separated hybrid. An even number of electrons was relaxed without spin, and then tested for a lower magnetic state in r²SCAN, but not in the hybrids. \"HSE06, relaxed\" is no single point, but has each structure converged again in HSE06. At each charge DFT relaxed starting structures about the site. Where a first round of those gave a form of the wanted sort, with an even number of electrons, a learned potential proposed more. The lowest form of that sort was taken, which needn't be the lowest in the cell. Where hops were searched, it then settled, step by step, into any lower minimum that it reaches with its charge kept, either over less than 0.2 eV or, if that minimum is no hop away, by a way no higher than its lowest hop. The film wasn't annealed about it. At +1 it's the ion F⁻ at the chosen O's site, or within 2.5 Å of it. At −1, r²SCAN searched for a form that traps two further electrons on metals, of which one lies within 4.2 Å of that site or of the ion. Where there is none, or the level (+1/−1) lies over the conduction edge, it's a shallow donor as far as this search shows, and any such trap is at most metastable. Its starts had the ion at or beside its site, so that form and level are for an ion that has had no time to diffuse away. Parting into a neutral vacancy and a distant ion is often lower, and is estimated apart, where both were calculated. That adds the vacancy's formation energy to that of the added ion that is its cell's lowest in r²SCAN, with no interaction or barrier. Charge 0 wasn't searched, since all three traps of one electron that we tested gave it to the band in a larger cell. A hop moves the defect by over 1.5 Å, or changes which anions are bonded to each other. It keeps its charge all the way, and in r²SCAN has a barrier back of at least 0.15 eV. Ways on which the charge leaves for a band weren't aimed at, and don't count. A move of under 2.5 Å counts only if the ion both loses a metal and gains one. Changing places with an O was hardly searched. A hop may only cross the void that it's in, and leaving that can take several times as much, so the lowest doesn't show how mobile it is. Its hops were aimed at places between the film's atoms. Most leave its own site vacant, though an O may move in. Those by way of a second vacancy, which may be far lower, weren't searched. A hop's barrier is r²SCAN's highest saddle over the start, with no zero-point energy or correction for images. Where it has several, those within 0.1 eV of that one were tested too, and some lower ones, as where its prefactor is large. Its rate adds the waiting time over any of them that lengthens the wait by a quarter or more in some method. An untested one may still be the slowest. A rate is along that one way, and counts no time in any minimum but the start. A hop's end may fall further. A single hop may be undone, so these aren't the activation energies of diffusion. Climbing-image nudged elastic bands (NEBs) ran towards the likeliest neighbouring minima. A saddle was sought at each hump, and any that converged was relaxed down both sides, until saddles, or NEBs with no hump, joined the two ends, or a few rounds had run. The lowest hops found are given, with each sort of end in turn. Rates are from harmonic transition-state theory with quantum modes and no thermal expansion, times Skodje and Truhlar's tunnelling factor for a parabolic barrier. A prefactor is one saddle's rate divided by exp(−barrier/kT), so it includes the zero-point energy, which the barrier leaves out. Every method's rate has r²SCAN's prefactor, in which any other mode within 15 cm⁻¹ of zero counts as 15. The modes are the whole cell's, at the lower cutoff. Structures and charges are r²SCAN's. A way that was still unjoined after a few rounds of NEBs was dropped, unless those put it under every joined hop, in which case more were run. In, Ga and Zn count as bonded to O, F or N within 2.65, 2.35 and 2.5 Å, and to Cl within 0.35 more. Two anions are bonded within 2.1 Å, or 2.3 with Cl. A metal's count of O leaves out an added O₂. Its bond to O is broken or made if it passes that length by 0.15 Å on both sides.", "film's_making": "The film is modelled by 8 cubic, periodic and stoichiometric cells of 171 atoms, with no surface and no hydrogen of their own. A learned potential cooled each from a melt, at 10 K/ps from 1,900 to 700 K, at no pressure. r²SCAN relaxed the cells to zero pressure, though a cube keeps a shear stress of about 1 GPa, and aged them: it put a vacancy (neutral, and +2) or a proton at each O, or a hydride beside each metal atom, relaxed, undid that and relaxed again, and kept any form that was over 0.04 eV lower with no O–O or metal–metal bond. A wider search can still find lower ones. A sputtered or ALD film isn't made so, and its structure may differ.", "known_errors": "At 14 sites of seven such defects in two compositions, r²SCAN's search was repeated with about twice the starts and paths. Two, of F and Cl in an O's place, found lower starts and hadn't ended. Of the others' 14 lowest barriers, eight stayed within 0.05 eV, and six fell, by 3 to 23%, so a lower hop is often missed. Converged again in cells four times as large, in r²SCAN at the lower cutoff, 13 barriers moved by 0.06 eV (root mean square; 4% of their mean), and one of them by about 20%. Another, which moves 26 atoms, didn't converge there. At the same structures, 94 r²SCAN barriers, none of them O₂'s, differed in VASP by 0.05 eV (root mean square; 4% of their mean), and the oxide ion's by 9%. Against the RPA at the same structures, 131 barriers of F, Cl, N₂ and the oxide ion differed by 8% in r²SCAN, 4% in HSE06, 5% in DD-PBE0 and 14% in HISS (root mean squares, over their mean of 1.3 eV). These defects' prefactors weren't tested, and nor was the harmonic approximation.", "lab_check": "We know of no measured barrier or rate that is surely this defect's, so these values are unchecked.", "cell": {"atoms": "In36 Ga18 Zn18 O99", "side_Å": 13.01, "film's_density_g/cm³": 6.1}, "site": "cell 2, site 107 (In3Zn), an O that was chosen at random, apart from its cell's others", "charges": [{"charge": "+1", "start": {"it_is": "a fluoride ion", "its_anions": [{"atom": "F", "its_metals_(and_how_many_O_each_has)": "Zn at 2.11 Å (3 O), In at 2.26 Å (5 O), In at 2.27 Å (5 O), In at 2.38 Å (5 O)", "Bader_charge_e": -0.8}]}, "search": "18 relaxations at neighbouring places, 22 NEBs and 26 saddles, some of which may be the same", "hops": [{"hop": "F changes places with an O", "its_move_Å": 3.01, "its_metals": {"kept": "Zn", "lost": "In3", "gained": "In2"}, "from_its_site_at_the_start_and_the_end_Å": [0.1, 3.0], "an_O_ends_within_1_Å_of_where_it_was": true, "saddles_on_the_way": 4, "film's_change": {"furthest_move": "F by 3.01 Å", "move_over_0.5_Å": "1 F and 1 O", "bonds_broken": "2 In–O", "bonds_made": "2 In–O"}, "saddle": {"its_unstable_mode_moves_most": "O", "its_anions": [{"atom": "F", "its_metals_(and_how_many_O_each_has)": "Zn at 2.05 Å (2 O), In at 2.29 Å (4 O), In at 2.30 Å (4 O)", "Bader_charge_e": -0.8}], "moving_O's_metals": "Zn at 1.79 Å (2 O), In at 2.10 Å (5 O), In at 2.55 Å (6 O), In at 2.57 Å (6 O)", "atoms_within_3.5_Å_of_the_moving_O_xyz": "O 0.00 0.00 0.00; Zn 1.11 0.74 -1.19; In 0.19 -0.67 1.99; In -0.52 -2.34 -0.85; In -1.42 2.10 0.44; O -1.10 -2.11 1.23; O -1.36 0.77 2.25; F 2.71 -0.36 -0.55; O -1.22 1.85 -1.73; O -2.21 -1.32 -1.74; O -3.05 0.83 -0.08; In -2.76 -0.73 1.39; O 2.05 -1.72 1.84; Ga -2.60 0.55 -2.02; O 1.43 0.61 3.09", "imaginary_wavenumber_cm⁻¹": 163}, "end": {"it_is": "a fluoride ion", "its_anions": [{"atom": "F", "its_metals_(and_how_many_O_each_has)": "Zn at 2.09 Å (3 O), In at 2.27 Å (5 O), In at 2.29 Å (4 O)", "Bader_charge_e": -0.8}]}, "end_over_the_start_eV": {"r²SCAN": -0.37, "HSE06": -0.46, "DD-PBE0": -0.47, "HISS": -0.56, "HSE06, relaxed": -0.45}, "barrier_eV": {"r²SCAN": 1.59, "HSE06": 1.68, "DD-PBE0": 1.7, "HISS": 1.86, "HSE06, relaxed": 1.68}, "barrier's_range_across_methods": {"eV": 0.27, "percent_of_their_mean": 16}, "zero-point_change_eV": -0.01, "rates": {"100 °C": {"prefactor_THz": 2.6, "log10_of_the_rate_per_second": {"r²SCAN": -9.1, "HSE06": -10.3, "DD-PBE0": -10.6, "HISS": -12.7, "HSE06, relaxed": -10.3}, "range_in_decades": 3.7}, "250 °C": {"prefactor_THz": 2.5, "log10_of_the_rate_per_second": {"r²SCAN": -2.9, "HSE06": -3.8, "DD-PBE0": -4.0, "HISS": -5.5, "HSE06, relaxed": -3.8}, "range_in_decades": 2.6}, "400 °C": {"prefactor_THz": 2.5, "log10_of_the_rate_per_second": {"r²SCAN": 0.5, "HSE06": -0.2, "DD-PBE0": -0.3, "HISS": -1.5, "HSE06, relaxed": -0.2}, "range_in_decades": 2.0}}}], "barriers_of_the_other_hops_that_were_found,_in_r²SCAN_at_the_lower_cutoff_eV": [1.79, 1.9, 2.03, 2.57, 2.86], "notes": ["r²SCAN's search also met a minimum 0.91 eV under the start, with the defect 3.0 Å away and 3 of the atoms moved by over 0.5 Å."]}], "note_on_the_runs": "A run of rough relaxations has up to four, with the time of all and the steps of the longest.", "run_times": ["rough r²SCAN relaxations of a search, in our DFT code, 5 runs (171 atoms): 554 to 1,751 s each on 4 vCPUs (AMD EPYC, Intel Xeon).", "rough r²SCAN bands, with their saddles and descents, in our DFT code, 22 runs (171 atoms): 257 to 5,305 s each on 4 vCPUs (AMD EPYC, Intel Xeon).", "r²SCAN saddle search and single point, in our DFT code (171 atoms): 485 s on 8 vCPUs (Intel Xeon).", "single points in HSE06, DD-PBE0, HISS, with the search for lower states, in our DFT code, 2 runs (171 atoms): 41 to 55 s each on one H100.", "HSE06 saddle search and single point, in our DFT code (171 atoms): 37 s on one H100.", "r²SCAN relaxation and single point, in our DFT code (171 atoms): 346 s on 8 vCPUs (Intel Xeon).", "HSE06 relaxation and single point, in our DFT code (171 atoms): 24 s on one H100.", "the whole cell's rough r²SCAN force constants, by finite differences, in our DFT code, 2 runs (171 atoms): 232 to 246 s each on one H100."]}